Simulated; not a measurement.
{"property": "energy of slip along a plane", "host": "AlSb", "host_structure": "zinc-blende", "slip": "slip by 1/6[1 1 -2] on (1 1 1), in the glide set", "condition": "2×10²⁰ free holes per cm³", "series": ["The slip by 1/6[1 1 -2] on (1 1 1), in the glide set in zinc-blende AlSb, by free carriers"], "definition": "It's the generalised stacking-fault energy: the excess over the perfect crystal, for each unit of area, as the crystal above a plane slips on that below. Its highest value is the unstable fault energy, and isn't a dislocation's Peierls barrier. On the straight path the atoms and the cell relax only along the normal. No atom relaxes along the vector, and the plane keeps its smallest cell, so a lower route may exist. The carriers have a uniform background of opposite charge in place of dopants, in the neutral crystal's lattice. The smearing weakens their binding, and a deep level can draw only on the carriers of this short cell.", "method": "r²SCAN, with plane waves and PAW, in a leaning periodic cell of 12 atoms with no vacuum, and one slip plane in its 21 Å. The learned potential PET-MAD mapped 99 shifts, up to 0.9 Å to either side of the straight path, in the unstrained neutral crystal. It found no route over 4% lower, and r²SCAN's top fell by under 2% when it was shaken and freed sideways. The plane waves faded out smoothly about a cutoff of 300 eV, with Gaussian smearing of 0.1 eV, and energies are taken to zero width. It was relaxed on 9×9×1 k-points, and its energy is on 19×19×2. The DFT code's search for lower electronic states ran on each final structure, and included magnetic ones. HSE06, PBEsol and LDA repeated the highest points and the end as single points on r²SCAN's structures, at 300, 300 and 300 eV. The structures were scaled by 0.997 for PBEsol and 0.989 for LDA, which brings the pure host to that functional's own volume. HSE06 took the coarser mesh, and its energies add r²SCAN's change from that to the finer one. There is no spin–orbit coupling, and no vibration or temperature. Neighbours are listed out to 3.26 Å, or to 1.22 times the nearest one's distance if that is more.", "known_errors": "The energy of slip hasn't been checked against measurements. Cells half as long again moved six curves' tops by 0.3% on average. A search on a wider grid, with about four times the points, found no lower unbroken path for any of 20 curves drawn at random. The effect of strain or of carriers hasn't been checked against measurements.", "geometry_r2SCAN": {"vector_in_the_printed_cells_ang": [2.184, 1.261, 0.0], "its_length_ang": 2.522, "gap_between_the_atomic_planes_ang": 0.892}, "straight_path": {"highest_energy_mJ_per_m2": {"r2SCAN": 1046, "HSE06": 1052, "PBEsol": 1018, "LDA": 1047}, "agreement": "The methods agree on the sign. They span 34, or 3% of their mean size.", "its_share_of_the_vector": 0.5, "steepest_slope_r2SCAN_GPa": 13.33, "curve_r2SCAN": {"share_of_the_vector": [0.1, 0.2, 0.3, 0.4, 0.5, 0.6, 0.7, 0.8, 0.9, 1.0], "energy_mJ_per_m2": [168, 490, 789, 981, 1046, 986, 800, 507, 191, 26.8], "restoring_stress_GPa": [11.31, 13.22, 10.0, 5.11, 0.1, -4.91, -9.76, -12.96, -11.06, 0.0], "expansion_along_the_normal_ang": [0.05, 0.14, 0.21, 0.26, 0.28, 0.27, 0.22, 0.15, 0.08, 0.04], "shortest_distance_across_the_plane_ang": ["Sb–Al 2.59", "Sb–Al 2.55", "Sb–Al 2.53", "Sb–Al 2.53", "Sb–Al 2.53", "Sb–Al 2.53", "Sb–Al 2.54", "Sb–Al 2.55", "Sb–Al 2.60", "Sb–Al 2.68"]}, "at_the_highest_point_r2SCAN": {"on_the_coarser_mesh_mJ_per_m2": 1047, "nearest_inequivalent_atoms": [{"element": "Sb", "height_ang": -4.16, "neighbours_ang": "4 Al at 2.672", "bader_charge_e": -1.82}, {"element": "Al", "height_ang": -3.28, "neighbours_ang": "1 Sb at 2.645, 3 Sb at 2.672", "bader_charge_e": 1.86}, {"element": "Sb", "height_ang": -0.64, "neighbours_ang": "2 Al at 2.527, 1 Al at 2.645", "bader_charge_e": -1.78}, {"element": "Al", "height_ang": 0.64, "neighbours_ang": "2 Sb at 2.527, 1 Sb at 2.641", "bader_charge_e": 1.8}, {"element": "Sb", "height_ang": 3.28, "neighbours_ang": "1 Al at 2.641, 3 Al at 2.675", "bader_charge_e": -1.85}, {"element": "Al", "height_ang": 4.17, "neighbours_ang": "1 Sb at 2.665, 3 Sb at 2.675", "bader_charge_e": 1.84}], "cell_ang": [[4.368, 0.0, 0.0], [2.184, 3.783, 0.0], [1.092, 0.631, 21.685]], "atoms_ang": ["Al 2.184 1.261 0.345", "Sb 2.184 1.261 3.015", "Al 4.368 2.522 3.905", "Sb 4.368 2.522 6.578", "Al 6.553 3.783 7.462", "Sb 6.553 3.783 10.107", "Al 3.276 1.892 11.378", "Sb 3.276 1.892 14.020", "Al 5.461 3.153 14.911", "Sb 5.461 3.153 17.576", "Al 1.092 0.631 18.470", "Sb 1.092 0.631 21.138"]}}, "energy_at_the_straight_path's_end_mJ_per_m2": {"r2SCAN": 26.8, "HSE06": 24.7, "PBEsol": 19.7, "LDA": 20.9}, "perfect_crystal_r2SCAN": {"space_group": "F-43m (216)", "unstrained_cell_to_which_the_indices_refer": {"a_ang": 6.178, "b_ang": 6.178, "c_ang": 6.178, "alpha": 90.0, "beta": 90.0, "gamma": 90.0}, "bulk_modulus_at_fixed_shape_and_sites_GPa": 56, "unstrained_gap_eV": 1.5, "atoms": [{"element": "Al", "neighbours_ang": "4 Sb at 2.675", "bader_charge_e": 1.84}, {"element": "Sb", "neighbours_ang": "4 Al at 2.675", "bader_charge_e": -1.82}]}, "run_times": ["r²SCAN relaxation of the perfect crystal, in the DFT code (2 atoms): 8 s on 8 vCPUs (AMD EPYC).", "a search of paths of slip on the learned potential PET-MAD (8 atoms): 14 s on 16 vCPUs (AMD EPYC).", "r²SCAN single points of the perfect crystal, in the DFT code (12 atoms): 46 s on 8 vCPUs (Intel Xeon).", "r²SCAN relaxations and single points along a slip, in the DFT code, 2 runs (12 atoms): 72 to 1,411 s each on 16 vCPUs (AMD EPYC, Intel Xeon).", "HSE06 single points on r²SCAN's structures, in the DFT code (12 atoms): 201 s on 16 vCPUs (Intel Xeon).", "PBEsol search for the perfect crystal's volume, in the DFT code (2 atoms): 4 s on 8 vCPUs (AMD EPYC).", "PBEsol single points on r²SCAN's structures, in the DFT code (12 atoms): 81 s on 16 vCPUs (Intel Xeon).", "LDA search for the perfect crystal's volume, in the DFT code (2 atoms): 4 s on 8 vCPUs (AMD EPYC).", "LDA single points on r²SCAN's structures, in the DFT code (12 atoms): 42 s on 16 vCPUs (AMD EPYC)."]}